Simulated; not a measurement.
{"formula": "Sc2Pt12Ge7", "space_group": "P-6", "property": "plasma frequency and Fermi velocity", "method": {"name": "r²SCAN", "program": "The DFT code and BoltzTraP2 26.3.1", "known_error": "In our tests on 28 metals, its plasma frequencies missed the measured ones by 13% in the median and were mostly too high, most of all in the magnets Fe and FeSn, at 1.7 and 2.6 times the measured."}, "notes": ["BoltzTraP2 interpolated the bands from 522 irreducible k-points. The sums over the Fermi surface are at 300 K, without spin–orbit coupling. The plasma frequency is Drude's, unscreened. All electrons are taken to have one mean free path λ, which isn't calculated. Correlations that make electrons heavier are left out."], "values": {"plasma_frequency_eV": 2.43, "rms_fermi_velocity_1e5_m_per_s": 3.89, "resistivity_times_mean_free_path_1e-16_ohm_m2": 33.5, "lowest_plasma_frequency_eV": 2.4, "highest_plasma_frequency_eV": 2.49, "resistivity_times_mean_free_path_along_best_axis_1e-16_ohm_m2": 32.4, "resistivity_times_mean_free_path_along_worst_axis_1e-16_ohm_m2": 34.1}, "structure": {"cell": {"a": 10.332, "c": 3.728}, "sites": [["Sc", "1a", 0, 0, 0], ["Sc", "1d", "1/3", "2/3", 0.5], ["Pt", "3j", 0.1323, 0.4179, 0], ["Pt", "3j", 0.4, 0.223, 0], ["Pt", "3k", 0.0451, 0.7976, 0.5], ["Pt", "3k", 0.5195, 0.0808, 0.5], ["Ge", "1e", "2/3", "1/3", 0], ["Ge", "3j", 0.0743, 0.6181, 0], ["Ge", "3k", 0.2592, 0.0434, 0.5]], "relaxed_in": "r²SCAN", "starting_structure": "a guess, made by putting other elements into a known structure and scaling its cell"}, "ground_state": {"method": "r²SCAN", "program": "dft", "energy_above_hull_meV_per_atom": 106, "magnetic_order": "none"}, "notes_on_the_results": {"notes": ["The plasma frequency is 2.40 eV in the ab plane and 2.49 along c, with a root mean square of 2.43. On their own k-mesh, these sums have 0.25 states per eV and atom at the Fermi level.", "The resistivity times λ is 34.1 × 10⁻¹⁶ Ω m² in the ab plane and 32.4 along c, with a harmonic mean of 33.5."]}, "run_times": {"this_property": ["r²SCAN single point with band energies, 7 runs (21 atoms, 176 k-points): from 21 s (bands at 35 k-points) to 2.9 min (bands at 320 k-points) on 16 vCPUs (Intel Xeon), summing to 11 min.", "BoltzTraP2, band interpolation and Boltzmann transport, 4 runs (21 atoms): from 3 s (5 bands, 35 irreducible k-points) to 5 s (6 bands, 522 irreducible k-points) on 4 vCPUs (AMD EPYC), summing to 14 s.", "Together these used 2.9 vCPU-hours."]}}